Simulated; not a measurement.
{"series": "Adsorption of the monoaminosilanes on bare β-Ga₂O₃(010)", "what_changes": "the amino group", "about": "These values are gathered from the members' own records, and the series may have further members that aren't given here. A pair of members is compared in the methods that have both. The methods disagree on it if two put it in opposite orders, each by more than any stated margin, and it's otherwise too close to tell if one is within that margin. Signs are counted likewise. A percentage is null where the mean size is within the margin. Agreement between methods doesn't show that they're right.", "quantities": [{"quantity": "adsorption energy, in eV", "methods_and_checks": ["Plane-wave PAW DFT, with one adsorbate in a periodic slab's cell. A learned potential proposed the poses, r²SCAN+rVV10 relaxed the best, and the other functionals took its lowest structure, which they relaxed again on metals and left as it was elsewhere, so another form may be lower in them. Each value is for the lowest structure found in which the adsorbate stays whole, counted from the clean slab and the free adsorbate, and is negative for binding. A member that reacted in every start, or in effect in its lowest structure, is missing. Reactions weren't searched for and no barrier was calculated, so a member with no remark on a lower product may be only metastable too. Members can also differ in their cell, as each one's coverage shows, and unlike surfaces in their slab's thickness and in how fully they're ended."], "members": [{"member": "SiH3(NMe2)", "note": "0.7 per nm²; Si bonded to the surface's O at 1.71 Å; counted from a metastable form of the clean slab; the search also met a lower product of a reaction, at -3.80 eV in r²SCAN+rVV10; its class is unchecked against measurements", "r²SCAN+rVV10": -2.58, "rev-vdW-DF2": -2.18, "RPBE-D3": -1.94, "HSE06-D3": -2.58, "ωB97M-V": -2.53}, {"member": "SiH3(NiPr2)", "note": "0.7 per nm²; Si bonded to the surface's O at 1.68 Å, with 1 Si–N bond much stretched; counted from a metastable form of the clean slab; the search also met a lower product of a reaction, at -3.62 eV in r²SCAN+rVV10; its class is unchecked against measurements; its own record has a doubt", "r²SCAN+rVV10": -1.91, "rev-vdW-DF2": -1.51, "RPBE-D3": -1.33, "HSE06-D3": -1.89, "ωB97M-V": -1.84}, {"member": "SiH3(NSi2H6)", "note": "0.7 per nm²; Si bonded to the surface's O at 1.78 Å; counted from a metastable form of the clean slab; the search also met a lower product of a reaction, at -3.66 eV in r²SCAN+rVV10; its class is unchecked against measurements", "r²SCAN+rVV10": -2.19, "rev-vdW-DF2": -1.68, "RPBE-D3": -1.41, "HSE06-D3": -2.32, "ωB97M-V": -2.0}], "agreement": {"margin": 0.05, "all methods": {"on_each_member's_sign": {"agree": 3, "disagree": 0}, "on_each_pair's_order": {"agree": 3, "disagree": 0}}, "rev-vdW-DF2 against r²SCAN+rVV10": {"on_each_member's_sign": {"agree": 3, "disagree": 0}, "on_each_pair's_order": {"agree": 3, "disagree": 0}, "mean_difference": 0.437, "mean_absolute_difference_as_percent_of_the_mean_size": 19.6, "mean_absolute_difference_in_changes_between_members_as_percent_of_their_mean_size": 16.4}, "RPBE-D3 against r²SCAN+rVV10": {"on_each_member's_sign": {"agree": 3, "disagree": 0}, "on_each_pair's_order": {"agree": 3, "disagree": 0}, "mean_difference": 0.667, "mean_absolute_difference_as_percent_of_the_mean_size": 29.9, "mean_absolute_difference_in_changes_between_members_as_percent_of_their_mean_size": 29.9}, "HSE06-D3 against r²SCAN+rVV10": {"on_each_member's_sign": {"agree": 3, "disagree": 0}, "on_each_pair's_order": {"agree": 3, "disagree": 0}, "mean_difference": -0.0367, "mean_absolute_difference_as_percent_of_the_mean_size": 2.2, "mean_absolute_difference_in_changes_between_members_as_percent_of_their_mean_size": 22.4}, "ωB97M-V against r²SCAN+rVV10": {"on_each_member's_sign": {"agree": 3, "disagree": 0}, "on_each_pair's_order": {"agree": 3, "disagree": 0}, "mean_difference": 0.103, "mean_absolute_difference_as_percent_of_the_mean_size": 4.6, "mean_absolute_difference_in_changes_between_members_as_percent_of_their_mean_size": 20.9}}}]}